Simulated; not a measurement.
{"material": "P4/nmm ZrSiSe(001) on Pca2₁ Bi₂WO₆(010)", "family": "metals on semiconductors and insulators", "design": {"substrate": "Bi2WO6", "film": "ZrSiSe", "fit": 1}, "method": "Our DFT code. r²SCAN+rVV10 with PAW at 480 eV and a dipole correction, on two stoichiometric slabs that meet at one interface, in vacuum. A metal's slab is about 12 Å thick, and another's about 18 to 22 Å, or less in the densest crystals. The learned potential PET-MAD, with D3, thins the strained film, relaxes each slab's far face, and searches the placings of a few stored endings. It moves a magnetic metal, and some other magnets, only as a whole, and those thin as a usual metal does. For up to three pairs of endings, DFT then relaxes up to 6 Å on each side of the interface, with the rest of the film rigid, and the same atoms of each slab alone. The values are those of the pair with the highest work of separation less the cost of its two cuts, which is the potential's less what the bare slabs gain in DFT. Band edges are the unstrained bulk crystals' in HSE06, plus spin–orbit shifts from r²SCAN in VASP where an element is as heavy as Cu (in a magnet, only with Se, Br, Te or I). They are lined up by the atoms' potentials in each slab's middle, and followed to the interface along any field there. Where a metal's carriers enter r²SCAN's own bands, they are read just behind the relaxed atoms. The crystals were relaxed once beforehand in VASP's r²SCAN+rVV10, and PET-MAD ranked their faces.", "check_against_measurements": {"summary": "The barriers were compared with published measurements on 249 pairs, whatever face was measured and with a pair's two barriers related by its measured gap, and were 0.45 eV off for electrons and 0.53 for holes (root mean square), with the largest misses on wide gaps. Their differences between two substrates under one metal beat predicting none, though for electrons only narrowly without the gaps of over 5 eV, but those between two metals on one substrate didn't: they were 0.44 eV off against 0.38, though 70% of those measured at 0.2 eV or more had the right sign. The works were compared with those of 62 pairs, mostly from liquid drops on ceramics or glass and then raised by 28% (the median by which the solid metals' calculated surface energies exceed their liquids' measured surface tensions), and were 0.76 J/m² too high on average, most of all on nitrides, SiC and diamond, and their differences were worse than predicting none (1.04 against 0.54 J/m²). The dipole is unchecked. Where two metals' barriers were calculated to differ by 0.65 eV or more, the measured difference was typically a third of that, so a ranking of metals is the calculation's, and may not hold in real contacts. The 25 electron barriers that were calculated at 0.6 eV or less, with 1.5 eV or more for holes, were 0.5 eV too low on average. About a fifth of the library was added after this comparison: most of its magnets, ordered alloys and semimetals, every crystal of over 24 atoms, and those with Pr, Nd or a noble gas. Eleven electron barriers with those metals, seven of them Cr's, were then 0.77 eV off, or 0.43 without Cr on BN, which was 2.2 eV too low. Three more were stopped unfinished.", "properties": {"electron barrier": {"bar": "missed, with an error in a change of substrate of 0.63 eV, against a bar of 0.40 and 1.31 for predicting no change", "least_change_taken_as_resolved": "0.65 eV"}, "hole barrier": {"bar": "missed, with an error in a change of substrate of 0.80 eV, against a bar of 0.40 and 1.71 for predicting no change", "least_change_taken_as_resolved": "0.8 eV"}}, "failed": {"a barrier's change between two metals on one substrate": "an error of 0.44 eV, against a bar of 0.40 and 0.38 for predicting no change", "work of separation": "an error in a change of 1.04 J/m², against a bar of 0.45 and 0.54 for predicting no change"}}, "known_limit": "Against measurements of liquid metals on crystals with a gap, this method's works of separation did worse than predicting no change. They are those of ideal, clean faces, and can be many times the measured ones, above all on diamond, SiC and nitrides.", "no_result": "The band edges of bulk Bi₂WO₆ couldn't be calculated, so no DFT was run on the interface. The electrons did not reach self-consistency.", "run_times": ["r²SCAN+rVV10 potentials and edges of a bulk crystal in our DFT code (36 atoms): 12 s on 16 vCPUs (AMD EPYC).", "HSE06 band edges of a bulk crystal in our DFT code (36 atoms): 23 s on 60 vCPUs (AMD EPYC).", "a step, with no result: 843 s on 16 vCPUs (AMD EPYC).", "structure search with the learned potential PET-MAD and D3 (204 atoms): 740 s on 16 vCPUs (AMD EPYC)."]}